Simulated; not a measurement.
{"property": "local vibrational modes of a defect", "host": "quartz-type GeO₂", "formula": "GeO2", "defect": "a vacancy of O paired with an interstitial H", "symbol": "v_O–H_i", "charge": "+1", "space_group_of_the_host": "P3_121", "series": ["Local modes of an interstitial H paired with another defect, in quartz-type GeO₂", "Local modes of v_O–H_i in quartz-type GeO₂, by charge", "Local modes of v_O–H_i(+1) across hosts"], "method": "Every value is calculated by DFT, and not measured, in the plane-wave PAW program VASP 6.6.1, and is in the meta-GGA r²SCAN unless it's under another method's name. The cell has 72 sites, on the lattice of r²SCAN in our DFT code, with one mean-value k-point, a cutoff of 500 eV and the PAW files Ge_d, H_GW and O_GW_new. Its charge has a uniform background, and its forces no correction for that. Each run began with a rough one in PBEsol, from neutral atoms, whose mismatch in charge can set off a BRMIX warning there. The form and spin that it starts from were the lowest at this charge in HSE06, in a search of many sites, shapes and spins in our DFT code, on an earlier build, in which this charge is stable for some Fermi levels. That leaves out states whose carrier spreads into the host's bands. Such a search misses a lower form in about 4% of cases. r²SCAN relaxed that start, and moved the light atom (H#1) by ±0.02 Å along three axes. The other force constants began as the perfect supercell's in r²SCAN, with guessed springs for new bonds. Those that a local mode needs were then calculated, by further moves along it, until at least 95% of it lay along calculated moves. That analysis is by our own code. To compare methods, the screened hybrid HSE06 and the GGAs PBEsol and RPBE were each set to relax the defect in that cell, and to move it there along the highest of those modes, up to three (only the highest of a degenerate set), allowing for a small change in their shape. All keep that one lattice. Each method's own would change its values. A stretch's anharmonic levels solve Schrödinger's equation on r²SCAN's curve along that mode alone. That leaves out its coupling to bends, rotation and the neighbours' own motion, which matters most for H between two atoms or in a strong hydrogen bond. There is no dispersion term, spin–orbit coupling, temperature or zero-point expansion of the lattice.", "lab_check": "For modes of H, r²SCAN passed a check against 43 measured lines, mostly stretches, in Si, Ge, III–V and II–VI compounds and oxides. Taking the anharmonic fundamental where one is given, it was 3.3% off on average and 12% at worst, and its changes between defects in one host were 15% off, with the right sign in all 61 that were over 3%. Ten of those stretches have only a harmonic value, which was 5% too high on average. With the same anharmonic shifts, HSE06 was about 4% off (mostly too high), PBEsol 6% (mostly too low) and RPBE 3%. Over both H and heavier atoms, 45 isotope shifts were 4.6% off. Most of the measured lines were read in abstracts, reviews and tables, and no mode in a gap of the host's bands was among them.", "known_error": "In 95 defects in oxides, nitrides and other crystals with wide gaps, a cell of about twice this size changed local modes by 0.5% on average and 2.6% at most, but for one that relaxed otherwise. A 2×2×2 k-mesh changed those of about 120 defects by 0.2% on average and 3% at most. Harder PAW files at 950 eV changed 115 defects' modes by 0.5% on average and 7% at most. Moving every atom changed three defects' by at most 0.2%. A mode near a band's edge can count as local in one cell and not in another, and one can be missed if it's weakly localised, above all in a gap, or if it lies mostly on a displaced neighbour. Under 1,000 cm⁻¹ HSE06's values, which come from its forces, are now and then rough. ", "definitions": "A local mode here lies outside the perfect crystal's phonon bands (over 1% above their top, or in a gap and 2.5% clear of them), and has at least 30% of its kinetic energy on the light atoms and their neighbours. The defect's other atoms may have modes of their own, which are given apart, and only where they were calculated and lie over 2% above the bands. The point group is that of the atoms within about 3 Å of the defect, to 0.05 Å. Modes that it makes degenerate are given as one, at their mean, since the cell's shape and its k-points can split them, and can lower the point group too. Wavenumbers are harmonic unless they're called anharmonic, and are for each element's commonest isotope. Whether a mode shows in infrared absorption or Raman scattering isn't calculated. A light atom's force constants and own wavenumbers are with every other atom held, along its three principal axes, and aren't lines of a spectrum. Its quartiles are those of the wavenumbers among which its kinetic energy along that axis is shared once all atoms move. Inside the host's bands these are rough, since they rest mostly on the perfect crystal's force constants, and are no sharp lines. A small v is a vacancy.", "notes": ["The perfect host's force constants were calculated with the PAW file Ge_d_GW in place of Ge_d.", "PBEsol has no value for a mode that may mix strongly with others in that method, or that it found unstable."], "structure_in_r²SCAN": {"shape": "One H lies between the sites, with 1 O at 1.00 Å. A 2-fold site of O is empty, 2.68 Å from the H. Of the host's other atoms, these have drawn together: Ge–Ge from 3.16 to 2.51 Å.", "point_group": "C1", "atoms_Å": {"H#1": "0.000 0.000 0.000", "O#2": "0.008 -0.995 0.038", "O#3": "0.047 1.851 -0.340", "O#4": "-1.490 -2.635 2.182"}, "largest_force_left_eV/Å": 0.009}, "electrons_in_r²SCAN": {"net_spin_μB": 0, "least_gap_within_one_spin_at_the_k_point_eV": 4.27, "energies_of_other_net_spins_above_it_unrelaxed_eV": {"2 μB": 4.12}}, "top_of_the_host's_phonon_bands_in_r²SCAN": "985 cm⁻¹, from the force constants of a perfect cell of 126 sites. Those lack the long-range field of the longest longitudinal optical waves, which may lie higher, or in a gap. Without that field a gap among the optical bands can also close, and a mode in it then isn't listed.", "local_modes": [{"r²SCAN_wavenumber_cm⁻¹": 3210, "degeneracy": 1, "lies": "226% above the host's phonon bands", "motion": "It mainly stretches O#2–H#1.", "shares_of_its_kinetic_energy": {"H#1": 0.94, "O#2": 0.06}, "moves_for_a_longest_of_1": {"H#1": "0.00 1.00 -0.02", "O#2": "0.00 -0.06 0.00"}, "changes_of_bonds_with_those_moves": {"H#1–O#2": 1.06}, "direction_of_H#1's_move": "89° from the c axis", "isotopes_in_r²SCAN": [{"change": "D in place of H at H#1", "wavenumber_cm⁻¹": 2342, "shift_cm⁻¹": -867.9, "ratio_of_H's_to_D's": 1.371}, {"change": "¹⁸O in place of ¹⁶O at O#2", "wavenumber_cm⁻¹": 3198, "shift_cm⁻¹": -11.2}], "anharmonic_in_r²SCAN": {"fundamental_cm⁻¹": "not given, as the stretch pulls on the neighbours too hard for one coordinate to describe it, which makes its harmonic value rough too", "change_in_O#2–H#1_in_Å_and_energy_in_eV": ["-0.268 2.845", "-0.134 0.466", "0.000 0.000", "0.134 0.225", "0.268 0.623", "0.402 0.960", "0.536 1.148", "0.670 1.177"], "notes": ["The curve turns down again within its points, towards a second well."]}, "by_method_cm⁻¹": {"r²SCAN": 3210, "HSE06": 3299, "PBEsol": 2861, "RPBE": 3157}, "methods'_range_as_%_of_their_mean": 14.0}, {"r²SCAN_wavenumber_cm⁻¹": 1262, "degeneracy": 1, "lies": "28% above the host's phonon bands", "motion": "H#1 moves across its bond to O#2: a bend, or wag.", "shares_of_its_kinetic_energy": {"H#1": 0.92, "O#2": 0.07}, "moves_for_a_longest_of_1": {"H#1": "0.79 -0.01 -0.61", "O#2": "-0.05 0.00 0.04"}, "direction_of_H#1's_move": "52° from the c axis", "isotopes_in_r²SCAN": [{"change": "D in place of H at H#1", "no_value": "It then mixes with other modes, or no longer counts as local."}, {"change": "¹⁸O in place of ¹⁶O at O#2", "wavenumber_cm⁻¹": 1257, "shift_cm⁻¹": -4.9}], "by_method_cm⁻¹": {"r²SCAN": 1262, "HSE06": 1288, "PBEsol": 1249, "RPBE": 1230}, "methods'_range_as_%_of_their_mean": 4.6}, {"r²SCAN_wavenumber_cm⁻¹": 709, "degeneracy": 1, "lies": "in the gap between the host's phonon bands, from 613 to 855 cm⁻¹", "motion": "H#1 moves across its bond to O#2: a bend, or wag.", "shares_of_its_kinetic_energy": {"H#1": 0.78, "O#3": 0.11, "O#2": 0.05}, "moves_for_a_longest_of_1": {"H#1": "-0.63 -0.07 -0.78", "O#2": "0.01 -0.05 0.04", "O#3": "-0.08 0.00 -0.05"}, "direction_of_H#1's_move": "39° from the c axis", "isotopes_in_r²SCAN": [{"change": "D in place of H at H#1", "no_value": "It then mixes with other modes, or no longer counts as local."}, {"change": "¹⁸O in place of ¹⁶O at O#3", "wavenumber_cm⁻¹": 702, "shift_cm⁻¹": -6.1}], "by_method_cm⁻¹": {"r²SCAN": 709, "HSE06": 724, "RPBE": 707}, "methods'_range_as_%_of_their_mean": 2.3}, {"r²SCAN_wavenumber_cm⁻¹": 419, "degeneracy": 1, "lies": "in the gap between the host's phonon bands, from 330 to 444 cm⁻¹", "motion": "It's mostly a motion of other atoms, with under a tenth of its kinetic energy on H#1.", "shares_of_its_kinetic_energy": {"O#2": 0.58, "O#4": 0.09, "H#1": 0.04}, "moves_for_a_longest_of_1": {"H#1": "-0.43 0.88 -0.19", "O#2": "0.09 0.88 0.37", "O#3": "0.00 -0.06 0.01", "O#4": "-0.24 0.08 0.29"}, "isotopes_in_r²SCAN": [{"change": "D in place of H at H#1", "wavenumber_cm⁻¹": 410, "shift_cm⁻¹": -8.4, "ratio_of_H's_to_D's": 1.021}, {"change": "¹⁸O in place of ¹⁶O at O#2", "wavenumber_cm⁻¹": 404, "shift_cm⁻¹": -14.5}]}], "light_atoms_in_r²SCAN": [{"atom": "H#1", "neighbours_Å": {"O#2": 0.996}, "nearest_N_O_or_F_that_it_faces": "O#3, at 1.88 Å from it and 2.87 Å from O#2, with an angle of 172° at the H", "principal_axes": [{"axis": "0.00 -1.00 0.02", "force_constant_eV/Å²": 35.8, "own_wavenumber_cm⁻¹": 3108, "quartiles_cm⁻¹": [3210, 3210, 3210]}, {"axis": "0.79 -0.01 -0.61", "force_constant_eV/Å²": 5.52, "own_wavenumber_cm⁻¹": 1221, "quartiles_cm⁻¹": [1260, 1260, 1260]}, {"axis": "0.61 0.02 0.79", "force_constant_eV/Å²": 1.83, "own_wavenumber_cm⁻¹": 702, "quartiles_cm⁻¹": [710, 710, 710]}], "harmonic_zero_point_energy_saved_by_D_meV": 89}], "bonds_by_method_Å": {"H#1–O#2": {"r²SCAN": 0.996, "HSE06": 0.99, "PBEsol": 1.022, "RPBE": 1.0}, "H#1···O#3": {"r²SCAN": 1.883, "HSE06": 1.886, "PBEsol": 1.756, "RPBE": 1.883}}, "host_crystal": {"primitive_cell_Å": ["4.9873 0.0000 0.0000", "-2.4936 4.3191 0.0000", "0.0000 0.0000 5.6746"], "supercell_matrices": {"72 sites": [[-1, -2, -1], [1, 2, -1], [2, 0, 1]]}}, "run_times": ["r²SCAN relaxation, force constants and local modes, in VASP, in the small cell (72 atoms): 3,933 s on 16 vCPUs (Intel Xeon).", "HSE06 relaxation and displacements, in VASP, in the small cell (72 atoms): 6,186 s on 32 vCPUs (AMD EPYC).", "PBEsol relaxation and displacements, in VASP, in the small cell (72 atoms): 788 s on 16 vCPUs (Intel Xeon).", "RPBE relaxation and displacements, in VASP, in the small cell (72 atoms): 932 s on 16 vCPUs (AMD EPYC).", "r²SCAN single point at another spin, in VASP, in the small cell (72 atoms): 231 s on 16 vCPUs (AMD EPYC)."]}